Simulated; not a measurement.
{"series": "Defects on a site of N in wurtzite GaN, at the charge +2", "what_changes": "the guest", "about": "These values are gathered from the members' own records, and the series may have further members that aren't given here. A pair of members is compared in the methods that have both. The methods disagree on it if two put it in opposite orders, each by more than any stated margin, and it's otherwise too close to tell if one is within that margin. Signs are counted likewise. A percentage is null where the mean size is within the margin. Agreement between methods doesn't show that they're right.", "quantities": [{"quantity": "the relaxation volume with the Fermi level tied to the conduction band's edge, in Å³", "methods_and_checks": ["Plane-wave PAW DFT, from supercells' stresses, with each method on its own lattice. Against measurements, and as a share of their mean size, HSE06 missed the volumes of 12 dopants in Si, Ge, GaAs and diamond by 20% on average, the pressure shifts of 16 levels in Si, Ge, GaAs and InP by 19%, and the traceless dipoles of 6 defects in Si and diamond by 26%, with every clear sign right. Most of those levels' shifts are largely the band's own. No other host was checked, and so no oxide or nitride."], "members": [{"member": "Cl on a site of N", "HSE06": 26.9, "DD-r²SCAN": 26.3, "r²SCAN": 26.5}, {"member": "F on a site of N", "HSE06": 19.1, "DD-r²SCAN": 18.4, "r²SCAN": 18.4}, {"member": "Sb on a site of N", "HSE06": 35.7, "DD-r²SCAN": 35.2, "r²SCAN": 35.5}], "agreement": {"margin": 0.7, "all methods": {"on_each_member's_sign": {"agree": 3, "disagree": 0}, "on_each_pair's_order": {"agree": 3, "disagree": 0}}, "DD-r²SCAN against HSE06": {"on_each_member's_sign": {"agree": 3, "disagree": 0}, "on_each_pair's_order": {"agree": 3, "disagree": 0}, "mean_difference": -0.6, "mean_absolute_difference_as_percent_of_the_mean_size": 2.2, "mean_absolute_difference_in_changes_between_members_as_percent_of_their_mean_size": 1.2}, "r²SCAN against HSE06": {"on_each_member's_sign": {"agree": 3, "disagree": 0}, "on_each_pair's_order": {"agree": 3, "disagree": 0}, "mean_difference": -0.433, "mean_absolute_difference_as_percent_of_the_mean_size": 1.6, "mean_absolute_difference_in_changes_between_members_as_percent_of_their_mean_size": 3.0}}}]}